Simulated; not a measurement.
{"reaction": "CoCl2 + H2O → CoH(OH)Cl2", "what": "Oxidative addition in the gas: the metal inserts into the O–H bond of H2O.", "about": "One reaction of two uncharged molecules in the gas. The first is a precursor for atomic layer or chemical vapour deposition, a fragment of one or the product of its earlier exchanges, and the other a co-reactant, etchant, by-product or radical that it may meet. Such reactions run where doses overlap, and are only analogues of those on a surface. The reaction was listed by rule, so the same pair may react faster in another way, and its molecules may never have been made. Each is taken as a monomer, though some, such as BH3 and many of Al's, dimerise. Formulas show which atoms are joined, and no multiple bonds.", "method": {"program": "PySCF 2.15.1, in Gaussian basis sets with density fitting. Elements beyond Kr have scalar-relativistic core potentials, and lighter ones no relativity.", "search": "The learned potential OrbMol-v2 searched each molecule's shapes, conformers and spins. It sought the path from random guesses with the bonds half made, and by drawing the free molecules together, and followed each saddle down on both sides. Isomers of one complex are taken to interconvert freely.", "structures": "The lowest few forms of each molecule and the lowest path's saddles were relaxed in ωB97X-D3(BJ), in def2-TZVP with def2-SVP on C and H. So were that path's intermediates, and the reactants' complex and the deepest one where the potential binds them by over 34 kJ/mol, in one whole spin. That functional also gave the harmonic vibrations (by finite differences), the dipoles, the Mayer bond orders and the Hirshfeld charges, whose free atoms are spherical, spin-restricted Hartree–Fock ones.", "energies": "Single points on those structures in def2-TZVPD, with no counterpoise correction. ωB97M-V is the main method, and each molecule has the spin that is lowest in it. Open shells are unrestricted, and so is a singlet saddle, pair's complex or molecule with a partly filled d shell, where ωB97X-D3(BJ) finds that lower. Those states were tested for stability only in that functional, from which the others start. The d⁰ molecules of Cr, Ru and Os were tested too, unless a doubt says otherwise, but are taken as open shells only where all four functionals prefer that by 8 kJ/mol or more, since exact exchange favours it. Other singlet molecules are restricted and untested. r²SCAN has no exact exchange, and usually puts barriers too low. Spin–orbit coupling is left out, but for the levels of free O, OH and halogen atoms, which are from separate first-order PBE0 runs in our DFT code.", "CCSD(T)": "On restricted Hartree–Fock orbitals with a frozen core, in def2-TZVPP, plus MP2's change on going to def2-QZVPP. It isn't extrapolated to a complete basis. Transition metals' outer s and p shells, and the d shells of Ga to Br and In to I, are correlated in these valence bases with no counterpoise correction, which overbinds their saddles and complexes (by up to 26 kJ/mol, or 39%, in a few tests in MP2).", "thermal_terms": "Ideal gases at 1 bar, of rigid rotors with unscaled harmonic vibrations, each in one conformer. The entropy of modes under about 100 cm⁻¹ is damped by Grimme's formula. All the methods share these terms.", "rates": "Transition-state theory from the free reactants over each saddle, with Eckart's tunnelling. That is in series with their meeting, as hard spheres 5 Å across, and with the products' parting, by detailed balance with such a meeting (or for a single product, with its falling apart at kT/h). They're forward rates, in the limit of high pressure, with any complex in a steady state. An error of 10 kJ/mol changes one eightfold at 300 °C. The shared entropies' error can be tenfold too, and isn't in the spread."}, "known_errors": ["Against measurements on small molecules, ωB97M-V missed three of our five marks. Its reaction enthalpies are off by 7 kJ/mol on average (8%) in 27 cases with no transition metal, which passed, and by 20 (24%) in 14 with one, which missed. Its 16 rates of abstraction are off threefold on average, which passed. Its 12 other rates are off twentyfold, and their changes between like cases by 106%, which missed. The worst are its only two of transition metals: Ti(NMe2)4 with NH3 is ten million times too slow, for no known reason, and Fe(CO)4 with H2, which changes spin, 20,000 times too fast. Its 20 activation energies are off by 7 kJ/mol (42%), which missed. In that order CCSD(T), which lacks that Ti case, is off by 6%, 16%, elevenfold, eightfold and 21%. Four more cases have no calculated rate. Nearly all the rates are of silanes and germanes, and none is of Mo, W, Ru, Rh or Ir, nor of an exchange between centres, a silylation, an addition to an oxo or a transfer of O.", "In 47 random cases with a rate, most of them small, a separate search from other random starts gave one over ten times higher in 1 (2%), by 300,000 times, and over ten times lower in 2.", "DFT refines only the potential's lowest saddle for a stage, unless that fails. "], "molecules": {"CoCl2": {"spin": "quartet", "charges_e": ["Co +0.44"], "dipole_D": 0.0, "symmetry_number": 2}, "H2O": {"spin": "singlet", "reacting_bonds": ["O–H 0.96 Å, order 1.00"], "dipole_D": 2.05, "symmetry_number": 2}, "CoH(OH)Cl2": {"spin": "doublet", "reacting_bonds": ["Co–O 1.70 Å, order 1.17", "Co–H 1.41 Å, order 0.81"], "charges_e": ["Co +0.33"], "dipole_D": 2.14, "symmetry_number": 1}}, "the_parted_bond_in_the_product": "O–H 2.33 Å, order 0.03", "reaction_enthalpy_at_298_K_kJ_mol": {"ωB97M-V": 261.3, "PW6B95-D3(BJ)": 243.0, "PBE0-D3(BJ)": 238.4, "r²SCAN-D4": 140.6, "CCSD(T)": 196.8, "range": "120.7 kJ/mol, 56% of their mean size", "signs": "agree"}, "of_which_zero_point_kJ_mol": -0.4, "reaction_entropy_at_298_K_J_mol_K": -124.0, "ωB97M-V_reaction_free_energy_at_1_bar_kJ_mol": {"100 °C": 307.4, "200 °C": 319.4, "300 °C": 331.2, "400 °C": 342.8}, "paths": [{"whole_spin": "doublet", "tries": 192, "path": "The lowest found. A lower one may exist.", "stages": [{"saddle_between": "the reactants' complex and the product, by descents in DFT", "imaginary_mode_cm-1": "904i", "enthalpy_over_the_free_reactants_at_298_K_kJ_mol": {"ωB97M-V": 277.6, "PW6B95-D3(BJ)": 263.1, "PBE0-D3(BJ)": 259.3, "r²SCAN-D4": 169.3, "CCSD(T)": 222.3, "range": "108.3 kJ/mol, 45% of their mean size", "signs": "agree"}, "of_which_zero_point_kJ_mol": -2.9, "entropy_at_298_K_J_mol_K": -129.4, "parting": ["O–H 1.66 Å, order 0.21"], "forming": ["Co–O 1.75 Å, order 0.95", "Co–H 1.43 Å, order 0.69"], "charge_on_the_first_reactants_atoms_e": -0.04, "spin_on_them": 0.97, "structure_Å": "Co 0.00 0.00 0.00; Cl 0.76 1.80 0.76; Cl 1.12 -1.51 0.88; O -0.96 0.72 -1.27; H -0.81 1.66 -1.44; H 0.67 0.42 -1.19"}]}, {"whole_spin": "quartet", "tries": 192, "path": "The lowest found, which DFT didn't confirm whole, so it has no rate. A lower one may exist.", "stages": [{"no_saddle_in_DFT": "The potential has one between the reactants' complex and the product. DFT converged one from it, but its descents didn't reach those minima.", "electronic_energy_of_the_potentials_saddle_over_the_free_reactants_kJ_mol": {"ωB97M-V": 259.5, "PW6B95-D3(BJ)": 239.0, "PBE0-D3(BJ)": 227.4, "r²SCAN-D4": 150.8, "range": "108.7 kJ/mol, 50% of their mean size", "signs": "agree"}}], "lowest_complexes_found": [{"what": "the reactants' complex", "enthalpy_over_the_free_reactants_at_298_K_kJ_mol": {"ωB97M-V": -76.1, "PW6B95-D3(BJ)": -73.0, "PBE0-D3(BJ)": -75.9, "r²SCAN-D4": -73.9, "range": "3.1 kJ/mol, 4% of their mean size", "signs": "agree"}, "entropy_at_298_K_J_mol_K": -107.9, "parting": ["O–H 0.97 Å, order 0.96"], "forming": ["Co–O 2.09 Å, order 0.30", "Co–H 2.63 Å, order 0.00"], "charge_on_the_first_reactants_atoms_e": -0.23, "spin_on_them": 2.95}]}], "rates": {"whole_spin": "doublet", "caution": "Some of these results are doubtful; see the notes after them.", "°C": [100, 200, 300, 400], "log10_rate_constant_cm3_per_molecule_and_s": {"ωB97M-V": [-51.8, -43.4, -37.9, -34.0], "PW6B95-D3(BJ)": [-49.8, -41.8, -36.6, -32.9], "PBE0-D3(BJ)": [-49.2, -41.4, -36.3, -32.6], "r²SCAN-D4": [-36.6, -31.5, -28.0, -25.6], "CCSD(T)": [-44.0, -37.3, -32.9, -29.7], "range": [15.2, 11.9, 9.9, 8.4]}, "ωB97M-V_log10_chance_per_collision": [-42.5, -34.2, -28.8, -24.9], "ωB97M-V_limited_at_300_°C_by": "a saddle", "ωB97M-V_tunnelling_factor_at_the_highest_saddle": [1.6, 1.3, 1.2, 1.2], "notes_on_the_results": {"caution": ["The quartet path has no rate, and may lie lower, so the real rate may be far higher than the one given."]}}, "doubts": ["A single product has to lose its energy in collisions, so at a reactor's low pressure the rate can be far lower, or the product may fall apart in another way.", "Some of these results are doubtful; see the notes after them."], "notes_on_the_results": {"doubts": ["CCSD(T) is unsure for CoH(OH)Cl2, whose T1 diagnostic is 0.064.", "In ωB97X-D3(BJ) CoH(OH)Cl2 has a quartet form at least 333 kJ/mol lower, in which a new H–O bond has formed and a ligand has left the Co, so it may not last.", "CCSD(T) is unsure for the doublet saddle, whose T1 diagnostic is 0.061.", "The rate is the doublet path's, which the reactants in their lowest spins can reach only by a change of spin. That crossing wasn't calculated, and can make it far slower.", "The quartet path has no rate, and may lie lower, so the real rate may be far higher than the one given."]}, "run_times": ["search over shapes, conformers and spins, with the learned potential OrbMol-v2, 3 runs (3 to 6 atoms): 10 to 56 s each on 4 vCPUs (AMD EPYC, Intel Xeon).", "ωB97X-D3(BJ) relaxations and vibrations, and single points in four functionals, in PySCF, 2 runs (3 to 6 atoms): 1,022 to 1,570 s each on 16 vCPUs (AMD EPYC).", "ωB97X-D3(BJ) relaxations and vibrations, and single points in four functionals, in PySCF (3 atoms): 18 s on 4 vCPUs (AMD EPYC).", "search for a reaction's path, with the learned potential OrbMol-v2, 4 runs (6 atoms): 114 to 202 s each on 16 vCPUs (AMD EPYC).", "ωB97X-D3(BJ) saddle search and vibrations, and single points in four functionals, in PySCF, 2 runs (6 atoms): 1,299 to 1,505 s each on 8 vCPUs (AMD EPYC).", "CCSD(T) in a triple-zeta basis, and MP2 in that and a quadruple-zeta one, in PySCF, 3 runs (3 to 6 atoms): 379 to 3,469 s each on 8 vCPUs (AMD EPYC, Intel Xeon).", "ωB97X-D3(BJ) relaxation of a complex, its vibrations, and single points in four functionals, in PySCF (6 atoms): 490 s on 8 vCPUs (AMD EPYC).", "CCSD(T) in a triple-zeta basis, and MP2 in that and a quadruple-zeta one, in PySCF (3 atoms): 5 s on 4 vCPUs (AMD EPYC)."]}